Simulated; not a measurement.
{"title": "Diffusion of P through Al₃Sc, as an interstitial", "series": ["Light impurities in Al₃Sc, between the sites", "P in intermetallic compounds, between the sites"], "method": "Plane-wave PAW DFT in VASP 6.6.1, in a neutral periodic cell of the ideal crystal, of fixed size, with no spin–orbit coupling. The supercells have no spin, though PBEsol tested the guest's main structures for a moment. The learned potentials PET-OMat-S 1.0 and PET-MAD-S 1.6 proposed structures and shaped the optimiser's steps, and give none of the values. r²SCAN relaxed them with quicker settings: a coarse 2×2×2 k-mesh, a smearing of 0.2 eV, a cutoff of 400 eV, and softer PAW datasets, some with fewer semicore shells. Those also gave the guest's force constants, by central differences with the host held still. Its final energies are single points at 500 eV, with the recommended or harder datasets, on a 5×5×5 mesh in the coarse mesh's density (Harris's energy), extrapolated from a smearing of 0.1 eV to none. For those each structure was given any symmetry that it had within 0.1 Å, and stretched to those datasets' lattice, which was relaxed at 800 eV. r²SCAN+rVV10, PBEsol and RPBE gave single points at those structures on the coarse mesh, stretched to each one's own lattice (for r²SCAN+rVV10 only to first order, by the pressure), and take r²SCAN's correction for the mesh and its force constants. Each relaxed its own gases and elements.", "search": "Between them the potentials found 10 forms and tried 54 paths. r²SCAN's runs on those that could matter numbered 8 for single points, 1 for relaxations and 2 for searches for saddles. Each new saddle that converged was followed down to its ends. Twenty random cases were searched again, harder and from another seed but with the same potentials. They gave no path that was over 0.02 eV (1%) lower. The guest may push out a host atom that stays near, but the crystal has no other defect. In a real film, grain boundaries are often much faster than the lattice.", "definitions": "A migration barrier is the highest saddle of the lowest path found on which the guest can travel without end in those directions, over its lowest form. Directions are on the conventional cell's three axes. The diffusivity is a lone interstitial's, from harmonic transition-state theory for each hop found, summed over the crystal's network of them. It counts only the guest's own vibrations, and leaves out the host's, tunnelling, recrossing, expansion, melting and changes of phase. The theory fails where a barrier is under a few kT, and an error of 0.1 eV is 0.75 decades at 400 °C. The activation energy and D₀ are those of the tangent to ln D against 1/kT. The permeability is the interstitials' steady flux times a film's thickness, with 1 bar of each named gas on one side and no guest on the other. It assumes a dilute solution, surfaces in equilibrium with the gases, and that no compound of the guest forms, so under a reactive gas it's only a coefficient, to be scaled down to the guest's real activity. A relaxation volume is the defect's swelling of the crystal at a fixed shape: the rise in the cell's pressure times its volume, over the bulk modulus for an even scaling of the perfect crystal. A free crystal's can differ much where the crystal is anisotropic or its atoms shift under pressure, and a small one even in sign. The strain energy is roughly what the even swelling would release, and hasn't been taken off.", "known_errors": "We found no sound measurement for this sort of guest and host, so these values are unchecked. In tests, a still finer mesh moved barriers by up to 0.04 eV (3%) in eight cases, harder datasets at 600 eV by up to 0.01 eV (1%) in six, and a self-consistent density by as much in five. The fine mesh's own correction can be 0.2 eV (about 10%), so the path that the coarse one chose may not be quite the lowest. The cell's size wasn't tested. Relaxation volumes come from the coarse mesh, and were up to 12% off for five interstitials, and probably about 20% for copper's vacancy, though one doubtful test gave 50%. A hop that seemed to lie well under the highest had only one single point, which can miss its top.", "host": {"name": "Al₃Sc", "structure": "Cu₃Au type", "space_group": "Pm-3m (221)", "r²SCAN lattice constants, Å": [4.087, 4.087, 4.087], "r²SCAN bulk modulus, under a uniform stretch with no relaxation, GPa": 92, "supercell": "108 sites, about 12 Å or more from their images", "formation energy, eV per atom": {"r²SCAN": -0.49, "r²SCAN+rVV10": -0.49, "PBEsol": -0.47, "RPBE": -0.44}, "r²SCAN mean Bader charges, e": {"Al": -0.42, "Sc": 1.25}}, "traps": "In r²SCAN, the Al vacancy binds this guest by 3.03 eV. In r²SCAN, the Sc vacancy binds this guest by 1.34 eV. With vacancies in equilibrium, r²SCAN has at most about 10^-12 of the guests as interstitials at 400 °C. So a measured diffusivity would be that much lower, unless the guest moves faster with vacancies, which wasn't calculated. Such traps lower the effective diffusivity, but not the steady permeation by interstitials.", "values": {"migration barrier in all three dimensions, eV": {"static": {"r²SCAN": 1.87, "r²SCAN+rVV10": 1.9, "PBEsol": 1.63, "RPBE": 1.55}, "with zero-point energies": {"r²SCAN": 1.87, "r²SCAN+rVV10": 1.89, "PBEsol": 1.63, "RPBE": 1.55}}, "agreement": "r²SCAN, r²SCAN+rVV10, PBEsol and RPBE put the lowest static barrier from 1.55 to 1.90 eV, a spread of 19% of r²SCAN's value.", "diffusivity": {"log₁₀ D, with D in m²/s": {"100 °C": {"r²SCAN": -31.6, "r²SCAN+rVV10": -31.9, "PBEsol": -28.4, "RPBE": -27.3}, "400 °C": {"r²SCAN": -20.3, "r²SCAN+rVV10": -20.5, "PBEsol": -18.5, "RPBE": -17.9}, "800 °C": {"r²SCAN": -15.1, "r²SCAN+rVV10": -15.2, "PBEsol": -14.0, "RPBE": -13.6}}, "activation energy at 400 °C, eV": {"r²SCAN": 1.87, "r²SCAN+rVV10": 1.9, "PBEsol": 1.63, "RPBE": 1.55}, "log₁₀ D₀ at 400 °C, with D₀ in m²/s": {"r²SCAN": -6.3, "r²SCAN+rVV10": -6.3, "PBEsol": -6.3, "RPBE": -6.3}}, "log₁₀ of the permeability, in atoms m⁻¹ s⁻¹": {"under P₂": {"100 °C": {"r²SCAN": -20.0, "r²SCAN+rVV10": -18.3, "PBEsol": -14.9, "RPBE": -18.9}, "400 °C": {"r²SCAN": -3.0, "r²SCAN+rVV10": -2.0, "PBEsol": -0.2, "RPBE": -2.4}, "800 °C": {"r²SCAN": 4.9, "r²SCAN+rVV10": 5.5, "PBEsol": 6.7, "RPBE": 5.3}}, "under PH₃ and H₂": {"100 °C": {"r²SCAN": -26.3, "r²SCAN+rVV10": -24.6, "PBEsol": -22.6, "RPBE": -23.1}, "400 °C": {"r²SCAN": -4.1, "r²SCAN+rVV10": -3.1, "PBEsol": -2.0, "RPBE": -2.3}, "800 °C": {"r²SCAN": 6.4, "r²SCAN+rVV10": 7.0, "PBEsol": 7.6, "RPBE": 7.5}}}}, "the lowest form, in r²SCAN": {"form": "The guest lies 0.93 Å from the nearest site, which is one of Al. Site with no atom of its own within 0.7 Å: Al (0.9 Å from the guest). An atom of Al (2.2 Å from the guest) lies off the sites, or shares one.", "guest's nearest atoms' distances, Å": {"Al": [2.24, 2.47, 2.47, 2.47, 2.47], "Sc": [2.87, 2.87, 2.87, 2.87]}, "guest's Bader charge, e": -2.72, "guest's Bader volume, Å³": 25.5, "quanta of the guest's vibrations, meV": [30, 30, 48], "relaxation volume, Å³": 20.7, "strain energy of the fixed cell, eV": 0.07, "atoms around the guest (x y z from it, Å)": "Al 0.00 0.00 -2.24; Al 0.00 -2.12 1.27; Al -2.12 0.00 1.27; Al 2.12 0.00 1.27; Al 0.00 2.12 1.27; Sc -1.92 -1.92 -0.94; Sc 1.92 -1.92 -0.94; Sc -1.92 1.92 -0.94; Sc 1.92 1.92 -0.94; Al 0.00 0.00 3.19"}, "the highest saddle for travel in all three dimensions, in r²SCAN": {"on a hop in which": "the guest moves 2.24 Å and an atom of Al moves 1.34 Å", "form": "The guest lies 1.5 Å from the nearest site, which is one of Al.", "guest's nearest atoms' distances, Å": {"Al": [2.16, 2.16, 2.46], "Sc": [2.41, 2.6]}, "guest's Bader charge, e": -2.42, "guest's Bader volume, Å³": 24.0, "quanta of the guest's vibrations across the path, meV": [39, 60], "relaxation volume, Å³": 31.2, "strain energy of the fixed cell, eV": 0.15, "atoms around the guest (x y z from it, Å)": "Al 1.67 1.30 0.42; Al -1.30 -1.67 0.42; Sc -0.92 0.92 -2.02; Al 1.19 -1.19 -1.79; Sc -0.79 0.79 2.35; Al 1.25 -1.25 2.37; Al -2.86 0.80 0.25; Al -0.80 2.86 0.25; Al 1.17 -3.23 0.30; Al 3.23 -1.17 0.30"}, "path": {"about": "These hops can be repeated without end, with any steps between forms that differ by under 0.35 Å, which are taken to have no barrier and aren't listed. Energies here are r²SCAN's with the quicker settings, which can be 0.1 eV or more off, over form A, which is the lowest. A form with no energy wasn't fully relaxed in DFT, and its shape may be a learned potential's.", "forms": {"A": {"energy, eV": 0.0, "form": "The guest lies 0.93 Å from the nearest site, which is one of Al. Site with no atom of its own within 0.7 Å: Al (0.9 Å from the guest). An atom of Al (2.2 Å from the guest) lies off the sites, or shares one.", "guest's nearest atoms' distances, Å": {"Al": [2.24, 2.47, 2.47, 2.47, 2.47], "Sc": [2.87, 2.87, 2.87, 2.87]}}, "B": {"energy, eV": null, "form": "The guest lies 2.04 Å from the nearest site, which is one of Al.", "guest's nearest atoms' distances, Å": {"Al": [2.31, 2.31, 2.31, 2.31], "Sc": [2.36, 2.36]}}}, "hops": [{"from": "A", "to": "B", "in which": "the guest moves 2.24 Å and an atom of Al moves 1.34 Å", "top, eV": 1.77}, {"from": "B", "to": "A", "in which": "the guest moves 2.24 Å and an atom of Al moves 1.34 Å", "top, eV": 1.77}]}, "run_times": ["a perfect crystal, relaxed in r²SCAN in VASP, 4 runs (1 to 4 atoms): 45 to 265 s each on 32 vCPUs (AMD EPYC).", "a perfect crystal, relaxed in PBEsol in VASP, 3 runs (1 to 4 atoms): 27 to 106 s each on 32 vCPUs (AMD EPYC).", "a perfect crystal, relaxed in RPBE in VASP, 3 runs (1 to 4 atoms): 27 to 97 s each on 32 vCPUs (AMD EPYC).", "a perfect crystal, relaxed in r²SCAN+rVV10 in VASP, 3 runs (1 to 4 atoms): 52 to 306 s each on 32 vCPUs (AMD EPYC).", "a reference gas, relaxed in r²SCAN in VASP, with its vibrations, 3 runs (2 to 4 atoms): 186 to 377 s each on 16 vCPUs (AMD EPYC).", "a reference gas, relaxed in PBEsol in VASP, with its vibrations, 3 runs (2 to 4 atoms): 65 to 195 s each on 16 vCPUs (AMD EPYC, Intel Xeon).", "a reference gas, relaxed in RPBE in VASP, with its vibrations, 3 runs (2 to 4 atoms): 90 to 153 s each on 16 vCPUs (AMD EPYC).", "a reference gas, relaxed in r²SCAN+rVV10 in VASP, with its vibrations, 3 runs (2 to 4 atoms): 446 to 859 s each on 16 vCPUs (AMD EPYC).", "single points in r²SCAN and r²SCAN+rVV10 in VASP, with Bader charges by critic2, and r²SCAN's levels on the fine mesh, 3 runs (108 to 109 atoms): 1,642 to 3,201 s each on 32 vCPUs (AMD EPYC, Intel Xeon).", "a PBEsol single point in VASP, on the coarse mesh, 3 runs (108 to 109 atoms): 322 to 390 s each on 16 vCPUs (AMD EPYC).", "a RPBE single point in VASP, on the coarse mesh, 3 runs (108 to 109 atoms): 315 to 428 s each on 16 vCPUs (AMD EPYC).", "a search for forms and paths with the learned potential PET-OMat-S 1.0, which only proposes structures (109 atoms): 595 s on 8 vCPUs (AMD EPYC).", "a search for forms and paths with the learned potential PET-MAD-S 1.6, which only proposes structures (109 atoms): 866 s on 8 vCPUs (AMD EPYC).", "the choice of the next runs, with any further paths from the learned potential PET-OMat-S 1.0, 5 runs: 1 to 3 s each on 4 vCPUs (AMD EPYC, Intel Xeon).", "a r²SCAN single point in VASP, to screen a proposed structure, 8 runs (109 atoms): 643 to 1,481 s each on 16 vCPUs (AMD EPYC, Intel Xeon).", "a r²SCAN relaxation in VASP, with the guest's force constants (109 atoms): 3,422 s on 32 vCPUs (AMD EPYC).", "a r²SCAN search for a saddle in VASP, with the guest's force constants and a descent to its ends, 2 runs (109 atoms): 696 to 3,229 s each on 32 vCPUs (AMD EPYC).", "PBEsol single points in VASP, with and without spin, 2 runs (109 atoms): 897 to 964 s each on 16 vCPUs (AMD EPYC, Intel Xeon)."]}